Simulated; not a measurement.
{"property": "nucleation of a metal on a surface: a small cluster, flat against heaped", "metal": "Al", "atoms": 4, "substrate": "TiN(111), with a full layer of NH in the places of the next N", "series": ["Al clusters on TiN(111), with a full layer of NH in the places of the next N, by the number of atoms", "Clusters of 4 atoms on TiN(111), with a full layer of NH in the places of the next N, by the metal", "Clusters of 4 Al atoms, by the substrate"], "slab": "The slab was cut from the bulk crystal, with 7 atomic layers, of which 4 are Ti. The lowest 3 are held at the bulk's places. A held layer of O covers its back. Its cell has 120 atoms. The full, ordered layer is an idealised ending.", "method": "Plane-wave PAW DFT, with a dipole correction, a 3×3 k-mesh and 0.15 eV of Gaussian smearing, from which the energies are extrapolated to none. r²SCAN+rVV10 (cutoff 570 eV) chose the structures. RPBE (510 eV) and PBEsol (510 eV) relaxed those again wherever they give a value, with no wider search. All are on r²SCAN+rVV10's lattice. In the DFT code each final energy had a search for lower electronic states with collinear spins, which doesn't try every magnetic order. There is no spin–orbit, zero-point or thermal term, and no vibrations were calculated. The free atom is in each method's lowest state, which needn't be the real atom's.", "search": "The learned potentials PET-MAD-S v1.6.0 and PET-OMat-S v1.0.0 (with D3) and a third one relaxed 542 random, grown and altered starts, some of them as deep as the lone adatom, and any that split or came within 4.3 Å of its periodic image was dropped. r²SCAN+rVV10 at 450 eV on a 2×2 k-mesh shifted off Γ began to relax 28 of their low structures, and went on with 11, of which 5 had the full settings. A potential also chose some of the relaxations' steps, but every structure here ends on DFT's own forces (at most 0.06 eV/Å, or 0.08 in the other relaxed methods).", "definitions": "A cluster is heaped if an atom sits on top of others, or stands over 1.2 Å above one and clearly further from the slab, so an upright one counts. Any other is called flat, and can be tilted, puckered or even three-dimensional. Either may be a saddle. One under which a bond of the slab has parted counts apart, as reacted. Reactions, alloying and defects weren't searched for. But for their difference, the energies are of the lower of flat and heaped, and a positive binding is a gain.", "known_errors": "This method missed our own marks against measurements. In r²SCAN+rVV10, dimers' binding on metals had a median error of 47% (0.09 eV; always guessing the measured median gives 34%), too strong in 6 of 14, with the right sign in 10 of 11 changes over 0.1 eV. Lone atoms' binding, nearly all on metals, had a median error of 26% (0.53 eV; always guessing the measured median gives 15%), too strong in 21 of 26, with the right sign in 48 of 62 changes over 0.1 eV. Whether the flat cluster of six is the lower gave the observed wetting in 50 of 59 pairs, and wrongly said 'wets' in 9 and 'does not wet' in 0, while guessing that metals alone are wetted gets 50. No nitride, silica or passivated face was among these. A search of twice the effort from another seed, on 25 random pairs of this sort, ended over 0.1 eV lower for 8 of 129 structures and as much higher for 1 (by at most 1.2 eV, or 11% of that one's binding against free atoms). It found 6 forms that the first hadn't, and missed 3. With a denser mesh (and a metal one layer thicker) or a wider sheet, the binding per atom of 12 clusters of four against free atoms moved by at most 0.09 eV (2%). Heaped less flat moved by at most 0.11 eV (10% of its mean size), but for one case whose new search missed the lowest heap, by 2.0 eV.", "doubts": ["Some of these results are doubtful; see the notes after them."], "energies_eV": {"heaped less flat, for the whole cluster (positive if flat is lower)": {"r²SCAN+rVV10": -0.63, "RPBE": -0.75, "PBEsol": -0.25}, "binding per atom, against lone adatoms": {"r²SCAN+rVV10": -0.2, "RPBE": -0.11, "PBEsol": -0.26}, "binding of the last atom, against a lone adatom": {"r²SCAN+rVV10": 0.03, "RPBE": 0.13, "PBEsol": -0.34}, "energy per atom over the bulk metal": {"r²SCAN+rVV10": 0.38, "RPBE": 0.44, "PBEsol": 0.3}, "binding per atom, against free atoms": {"r²SCAN+rVV10": 3.36, "RPBE": 2.72, "PBEsol": 3.51}, "binding against two clusters, of 2 and 2 atoms": {"r²SCAN+rVV10": -0.14, "RPBE": 0.05, "PBEsol": -0.53}}, "agreement_on_the_sign": {"heaped less flat, for the whole cluster (positive if flat is lower)": "all 3 methods agree", "binding per atom, against lone adatoms": "all 3 methods agree"}, "reacted_over_the_lowest_intact_in_r²SCAN+rVV10_eV": -1.7, "structures_in_r²SCAN+rVV10": {"surface_cell_ang": [[10.35, 0.0], [-5.17, 8.96]], "flat": {"shape": "planar", "raised_atoms": 0, "distances_between_neighbours_ang": [2.93, 2.93, 2.93], "each_atom's_nearest_in_the_slab_ang": ["N 1.93, N 1.97, N 2.01", "N 2.00, N 2.00, N 2.00", "N 1.93, N 1.97, N 2.01", "N 1.93, N 1.97, N 2.01"], "heights_over_the_clean_slab's_highest_atom_but_H_ang": [1.27, 1.38, 1.27, 1.27], "largest_move_of_a_slab_atom_but_H_ang": 0.28, "bader_charge_e": 5.96, "atoms'_Hirshfeld_moments_muB": [0.0, 0.0, 0.0, 0.0], "moment_of_the_cell_muB": 0.0, "work_function_eV": 4.17, "binding_within_the_cluster_lifted_off_and_frozen_eV": 4.62, "binding_of_that_frozen_cluster_to_the_slab_eV": 8.2, "distance_to_its_periodic_image_ang": 5.3, "atoms_from_its_middle_ang": ["Al 2.57 1.41 -0.03", "Al 0.00 0.00 0.09", "Al -2.51 1.52 -0.03", "Al -0.06 -2.93 -0.03"], "nearest_slab_atoms_ang": ["N 3.40 0.06 -1.14", "N -1.75 2.91 -1.14", "N -1.65 -2.97 -1.14", "N 0.80 -4.36 -1.08", "N -4.17 1.49 -1.08", "N 3.38 2.87 -1.08", "N -1.66 0.00 -1.03", "N 0.83 1.44 -1.03", "N 0.83 -1.44 -1.03", "H 1.73 -1.51 -0.55", "H -2.18 -0.75 -0.55", "H 0.44 2.26 -0.55", "H 3.78 -0.57 -0.42", "H -1.40 3.56 -0.42", "H -2.38 -2.99 -0.42", "H 3.70 3.49 -0.33", "H 1.18 -4.95 -0.33", "H -4.87 1.46 -0.33", "Ti -0.87 1.51 -2.47", "Ti -0.87 -1.51 -2.47", "Ti 1.75 0.00 -2.47", "Ti 4.33 1.49 -2.39", "Ti -0.87 -4.49 -2.39", "Ti -3.46 3.00 -2.39", "Ti -3.51 -0.01 -2.40", "Ti 1.76 -3.03 -2.40", "Ti 1.74 3.04 -2.40"]}, "heaped": {"shape": "three-dimensional", "raised_atoms": 1, "distances_between_neighbours_ang": [2.64, 2.64, 2.64, 2.97, 2.97, 2.97], "each_atom's_nearest_in_the_slab_ang": ["N 1.91, N 1.98, N 1.98", "N 1.91, N 1.98, N 1.98", "N 3.46", "N 1.91, N 1.98, N 1.98"], "heights_over_the_clean_slab's_highest_atom_but_H_ang": [1.28, 1.28, 3.28, 1.28], "largest_move_of_a_slab_atom_but_H_ang": 0.27, "bader_charge_e": 4.5, "atoms'_Hirshfeld_moments_muB": [0.0, 0.0, 0.7, 0.0], "moment_of_the_cell_muB": 0.9, "work_function_eV": 3.78, "binding_within_the_cluster_lifted_off_and_frozen_eV": 6.12, "binding_of_that_frozen_cluster_to_the_slab_eV": 7.34, "distance_to_its_periodic_image_ang": 7.9, "atoms_from_its_middle_ang": ["Al -1.72 0.00 -0.50", "Al 0.86 1.49 -0.50", "Al 0.00 0.00 1.50", "Al 0.86 -1.49 -0.50"], "nearest_slab_atoms_ang": ["N 1.66 -2.87 -1.55", "N 1.66 2.87 -1.55", "N -3.31 0.00 -1.55", "N -0.84 1.45 -1.52", "N 1.67 0.00 -1.53", "N -0.84 -1.45 -1.53", "H -1.30 2.26 -1.10", "H -1.30 -2.26 -1.10", "H 2.61 0.00 -1.10", "H 2.04 -3.54 -0.88", "H -4.09 0.00 -0.88", "H 2.04 3.54 -0.88", "Ti 0.02 -3.05 -2.90", "Ti -2.65 -1.51 -2.90", "Ti 0.02 3.05 -2.90", "Ti 2.64 -1.54 -2.90", "Ti -2.65 1.51 -2.90", "Ti 2.64 1.54 -2.90", "Ti 0.00 0.00 -3.00"]}, "reacted": {"shape": "three-dimensional", "distances_between_neighbours_ang": [2.64, 2.64, 2.95, 2.95, 2.98, 2.99], "each_atom's_nearest_in_the_slab_ang": ["H 1.68, N 1.86, N 1.86, N 1.90", "N 1.89, N 1.90, N 1.98", "H 1.86", "N 1.89, N 1.90, N 1.98"], "heights_over_the_clean_slab's_highest_atom_but_H_ang": [1.06, 1.15, 3.27, 1.15], "slab_bonds_parted": {"H–N": 1}, "largest_move_of_a_slab_atom_but_H_ang": 0.22, "bader_charge_e": 5.94, "atoms'_Hirshfeld_moments_muB": [0.0, 0.1, 0.6, 0.1], "moment_of_the_cell_muB": 0.8, "work_function_eV": 3.33, "distance_to_its_periodic_image_ang": 7.9, "atoms_from_its_middle_ang": ["Al 1.78 0.00 -0.60", "Al -0.77 -1.49 -0.51", "Al -0.24 0.00 1.61", "Al -0.77 1.49 -0.51"], "nearest_slab_atoms_ang": ["H 1.54 0.00 1.06", "N 2.63 -1.41 -1.46", "N 2.63 1.41 -1.46", "N -2.39 -1.49 -1.48", "N -2.39 1.49 -1.48", "N 0.04 -2.90 -1.48", "N 0.04 2.90 -1.48", "N 0.10 0.00 -1.48", "H -3.12 1.40 -0.77", "H -3.12 -1.40 -0.77", "H 0.49 -3.48 -0.77", "H 0.49 3.49 -0.77", "H 2.91 2.10 -0.76", "H 2.91 -2.10 -0.76", "Ti 0.96 1.53 -2.83", "Ti 0.96 -1.53 -2.83", "Ti 3.64 0.00 -2.75", "Ti -1.67 -3.06 -2.74", "Ti -1.67 3.06 -2.74", "Ti -1.65 0.00 -2.80", "N 1.83 0.00 -3.94", "H -2.46 4.42 -0.60", "H -2.46 -4.42 -0.60"]}}, "lone_adatom": {"binding_against_the_free_atom_eV": {"r²SCAN+rVV10": 3.56, "RPBE": 2.83, "PBEsol": 3.77}, "in_r²SCAN+rVV10": {"each_atom's_nearest_in_the_slab_ang": ["N 1.90, N 1.90, N 1.90"], "heights_over_the_clean_slab's_highest_atom_but_H_ang": [1.1], "largest_move_of_a_slab_atom_but_H_ang": 0.17, "bader_charge_e": 1.67, "atoms'_Hirshfeld_moments_muB": [0.6], "moment_of_the_cell_muB": 0.7, "work_function_eV": 2.88}}, "free_atom's_unpaired_electrons": {"r²SCAN+rVV10": 1.0, "RPBE": 1.0, "PBEsol": 1.0}, "bulk_metal_cohesive_energy_eV": {"r²SCAN+rVV10": 3.74, "RPBE": 3.16, "PBEsol": 3.81}, "clean_slab_in_r²SCAN+rVV10": {"work_function_eV": 2.51}, "other_runs": "Those of the lone adatom, the clean slab and the other references are in this pair's record of two atoms, and each smaller cluster's in its own.", "notes_on_the_results": {"doubts": ["The lone adatom is only metastable. A separate search found one that stretches or opens a bond of the surface, and is more strongly bound by 1.20 eV in r²SCAN+rVV10 (25% of its binding) and 1.12 eV in RPBE (28% of its binding).", "With 3 and 4 Al a reacted structure lies lower in r²SCAN+rVV10, so the intact ones that the energies use are only metastable."]}, "run_times": ["relaxations with a learned potential, and not DFT, 5 runs (124 atoms): 1 to 13 s each on one shared H100.", "search for a cluster's structures on the learned potential PET-MAD-S v1.6.0 (124 atoms): 539 s on 8 vCPUs (AMD EPYC).", "search for a cluster's structures on the learned potential PET-OMat-S v1.0.0 (124 atoms): 518 s on 8 vCPUs (Intel Xeon).", "r²SCAN+rVV10 points of a first look at a cluster, in the DFT code, 6 runs (124 atoms): 98 to 165 s each on 8 vCPUs (AMD EPYC 9755).", "r²SCAN+rVV10 points of a first look at a cluster (first steps chosen on PET-MAD-S v1.6.0, corrected to them), in the DFT code, 6 runs (124 atoms): 92 to 190 s each on 8 vCPUs (AMD EPYC, AMD EPYC 9755).", "r²SCAN+rVV10 points of a first look at a cluster (first steps chosen on PET-OMat-S v1.0.0, corrected to them), in the DFT code, 7 runs (124 atoms): 106 to 291 s each on 8 vCPUs (AMD EPYC, AMD EPYC 9755, Intel Xeon).", "r²SCAN+rVV10 points that relax a cluster, with the search for lower states (first steps chosen on PET-MAD-S v1.6.0, corrected to them), in the DFT code, 2 runs (124 atoms): 861 to 2,710 s each on 32 vCPUs (Intel Xeon).", "r²SCAN+rVV10 points that relax a cluster, with the search for lower states, in the DFT code (124 atoms): 2,250 s on 32 vCPUs (Intel Xeon).", "search for a cluster's structures at the lone adatom's depth, on the learned potential PET-MAD-S v1.6.0, 2 runs (124 atoms): 118 to 150 s each on 16 vCPUs (Intel Xeon).", "search for a cluster's structures at the lone adatom's depth, on the learned potential PET-OMat-S v1.0.0, 2 runs (124 atoms): 141 to 267 s each on 16 vCPUs (AMD EPYC, Intel Xeon).", "r²SCAN+rVV10 points of a first look at a cluster (first steps chosen on PET-MAD-S v1.6.0, corrected to them), in the DFT code, 5 runs (124 atoms): 18 to 21 s each on one H100.", "r²SCAN+rVV10 points of a first look at a cluster (first steps chosen on PET-OMat-S v1.0.0, corrected to them), in the DFT code, 4 runs (124 atoms): 17 to 30 s each on one H100.", "r²SCAN+rVV10 points that relax a cluster (first steps chosen on PET-MAD-S v1.6.0, corrected to them), in the DFT code (124 atoms): 17 s on one H100.", "r²SCAN+rVV10 points that relax a cluster, with the search for lower states (first steps chosen on PET-OMat-S v1.0.0, corrected to them), in the DFT code (124 atoms): 125 s on one H100.", "r²SCAN+rVV10 points that relax a cluster, with the search for lower states (first steps chosen on PET-MAD-S v1.6.0, corrected to them), in the DFT code (124 atoms): 55 s on one H100.", "RPBE points that relax a cluster, with the search for lower states (first steps chosen on PET-MAD-S v1.6.0, corrected to them), in the DFT code (124 atoms): 34 s on one H100.", "PBEsol points that relax a cluster, with the search for lower states (first steps chosen on PET-MAD-S v1.6.0, corrected to them), in the DFT code (124 atoms): 34 s on one H100.", "r²SCAN+rVV10 single points of a cluster lifted off its slab, with the search for lower states, in the DFT code (4 atoms): 15 s on one H100.", "RPBE points that relax a cluster, with the search for lower states, in the DFT code (124 atoms): 716 s on 32 vCPUs (Intel Xeon).", "PBEsol points that relax a cluster, with the search for lower states, in the DFT code (124 atoms): 690 s on 32 vCPUs (AMD EPYC 9755).", "r²SCAN+rVV10 single points of a cluster lifted off its slab, with the search for lower states, in the DFT code (4 atoms): 643 s on 8 vCPUs (Intel Xeon)."]}